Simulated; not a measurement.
{"formula": "La3Ga5GeO14", "space_group": "P321", "property": "Raman spectrum", "method": {"name": "harmonic modes at Γ, from force constants, Born charges and Raman tensors by perturbation theory in r²SCAN, with Placzek's formula for a powder's areas at 532 nm and 300 K, off resonance", "program": "The DFT code, with our own scripts for the modes, their symmetries and their areas", "known_error": "In our tests on 40 insulators, half of 110 measured Raman lines were met within 1.4%, and nine in ten within 7%; the line of largest area was the one that is measured strongest in 8 of 10 crystals (whose spectra we took from memory), and no efficiency was set against a measured one."}, "notes": ["Strongest means of largest area. Widths aren't calculated, and a narrow line may stand taller.", "Only a few kinds of bond are examined in naming a mode's motion, so it may also stretch others.", "Polar modes are given at their transverse frequencies, with only the Raman area that is scattered within about 15 cm⁻¹ of those. Their longitudinal and oblique waves scatter at other frequencies, and are left out of the lines, the total and the shares.", "The remaining notes are on the crystal's structure and ground state.", "The gap in r²SCAN is typically 20 to 30% too narrow, by our tests."], "caution": "Some of these results are doubtful; see the notes after them.", "values": {"lines_allowed_by_symmetry": 32, "strongest_line_cm-1": 234, "strongest_line_percent_of_area": 10, "strongest_line_efficiency_1e-9_per_cm_per_sr": 31, "total_efficiency_1e-9_per_cm_per_sr": 300, "lines": [{"frequency_cm-1": 95, "symmetry": "E", "area_percent_of_strongest": 4, "kinetic_energy_and_motion": "La 52%, Ga 35%"}, {"frequency_cm-1": 105, "symmetry": "E", "area_percent_of_strongest": 26, "kinetic_energy_and_motion": "La 83%"}, {"frequency_cm-1": 108, "symmetry": "E", "area_percent_of_strongest": 53, "kinetic_energy_and_motion": "La 41%, Ga 36%, O 17%"}, {"frequency_cm-1": 120, "symmetry": "A1", "area_percent_of_strongest": 41, "kinetic_energy_and_motion": "La 88%"}, {"frequency_cm-1": 122, "symmetry": "E", "area_percent_of_strongest": 37, "kinetic_energy_and_motion": "Ga 48%, La 27%, O 24%"}, {"frequency_cm-1": 162, "symmetry": "E", "area_percent_of_strongest": 16, "kinetic_energy_and_motion": "O 58%, Ge 16%"}, {"frequency_cm-1": 177, "symmetry": "A1", "area_percent_of_strongest": 2, "kinetic_energy_and_motion": "Ga 71%, O 29%"}, {"frequency_cm-1": 177, "symmetry": "E", "area_percent_of_strongest": 38, "kinetic_energy_and_motion": "Ga 46%, O 35%, La 19%"}, {"frequency_cm-1": 201, "symmetry": "E", "area_percent_of_strongest": 19, "kinetic_energy_and_motion": "O 48%, Ga 31%"}, {"frequency_cm-1": 211, "symmetry": "A1", "area_percent_of_strongest": 4, "kinetic_energy_and_motion": "Ga 58%, O 33%"}, {"frequency_cm-1": 234, "symmetry": "E", "area_percent_of_strongest": 100, "kinetic_energy_and_motion": "O 79%, Ga 20%"}, {"frequency_cm-1": 237, "symmetry": "A1", "area_percent_of_strongest": 16, "kinetic_energy_and_motion": "O 94%"}, {"frequency_cm-1": 242, "symmetry": "E", "area_percent_of_strongest": 67, "kinetic_energy_and_motion": "Ga 62%, O 35%"}, {"frequency_cm-1": 275, "symmetry": "E", "area_percent_of_strongest": 21, "kinetic_energy_and_motion": "O 58%, Ga 36%"}, {"frequency_cm-1": 291, "symmetry": "E", "area_percent_of_strongest": 20, "kinetic_energy_and_motion": "O 53%, Ga 37%"}, {"frequency_cm-1": 305, "symmetry": "E", "area_percent_of_strongest": 66, "kinetic_energy_and_motion": "O 90%"}, {"frequency_cm-1": 326, "symmetry": "E", "area_percent_of_strongest": 22, "kinetic_energy_and_motion": "O 61%, Ge 33%"}, {"frequency_cm-1": 340, "symmetry": "A1", "area_percent_of_strongest": 44, "kinetic_energy_and_motion": "O 79%, Ga 20%"}, {"frequency_cm-1": 353, "symmetry": "E", "area_percent_of_strongest": 6, "kinetic_energy_and_motion": "O 93%"}, {"frequency_cm-1": 420, "symmetry": "E", "area_percent_of_strongest": 51, "kinetic_energy_and_motion": "O 92%; stretches Ge–O"}, {"frequency_cm-1": 459, "symmetry": "E", "area_percent_of_strongest": 33, "kinetic_energy_and_motion": "O 78%, Ga 18%"}, {"frequency_cm-1": 482, "symmetry": "E", "area_percent_of_strongest": 18, "kinetic_energy_and_motion": "O 86%; stretches Ga–O"}, {"frequency_cm-1": 499, "symmetry": "A1", "area_percent_of_strongest": 76, "kinetic_energy_and_motion": "O 80%, Ga 20%; stretches Ga–O"}, {"frequency_cm-1": 539, "symmetry": "E", "area_percent_of_strongest": 5, "kinetic_energy_and_motion": "O 86%; stretches Ge–O"}, {"frequency_cm-1": 604, "symmetry": "A1", "area_percent_of_strongest": 47, "kinetic_energy_and_motion": "O 99%"}, {"frequency_cm-1": 606, "symmetry": "E", "area_percent_of_strongest": 11, "kinetic_energy_and_motion": "O 91%; stretches Ga–O"}, {"frequency_cm-1": 660, "symmetry": "E", "area_percent_of_strongest": 3, "kinetic_energy_and_motion": "O 91%; stretches Ga–O"}, {"frequency_cm-1": 674, "symmetry": "A1", "area_percent_of_strongest": 87, "kinetic_energy_and_motion": "O 91%; stretches Ga–O"}, {"frequency_cm-1": 713, "symmetry": "A1", "area_percent_of_strongest": 23, "kinetic_energy_and_motion": "O 97%; stretches Ga–O"}, {"frequency_cm-1": 720, "symmetry": "E", "area_percent_of_strongest": 9, "kinetic_energy_and_motion": "O 90%; stretches Ga–O"}, {"frequency_cm-1": 737, "symmetry": "E", "area_percent_of_strongest": 1, "kinetic_energy_and_motion": "O 94%; stretches Ga–O"}, {"frequency_cm-1": 772, "symmetry": "A1", "area_percent_of_strongest": 5, "kinetic_energy_and_motion": "O 95%; stretches Ga–O"}], "optical_modes_by_where_symmetry_allows_them": {"Raman": "10A1", "infrared": "12A2", "Raman and infrared": "22E"}, "mean_electronic_permittivity": 3.81}, "structure": {"cell": {"a": 8.234, "c": 5.067}, "sites": [["La", "3e", 0.4231, 0, 0], ["Ga", "2d", "1/3", "2/3", 0.4692], ["Ga", "3f", 0.7635, 0, 0.5], ["Ge", "1a", 0, 0, 0], ["O", "2d", "1/3", "2/3", 0.8245], ["O", "6g", 0.0785, 0.2122, 0.7731], ["O", "6g", 0.1491, 0.6946, 0.3064]], "relaxed_in": "r²SCAN", "starting_structure": "a guess, made by putting other elements into another crystal's structure, and relaxing or resizing it with learned potentials"}, "ground_state": {"method": "r²SCAN", "program": "dft", "energy_above_hull_meV_per_atom": 0, "magnetic_order": "none"}, "notes_on_the_results": {"notes": ["The line at 674 cm⁻¹ is 87% as strong as the strongest, so a small error could make them change places.", "For the three strongest lines, the sites with at least 15% of the kinetic energy are: O1 (29%), O3 (27%), O2 (24%) and Ga2 (17%) in the E line at 234 cm⁻¹; O1 (82%) in the A1 line at 674 cm⁻¹; O3 (77%) in the A1 line at 499 cm⁻¹. An element's sites are numbered in the structure's order.", "The lowest frequency is too near zero to tell whether the crystal would distort, since for such a vibration a real one under 28 cm⁻¹ can't be told from an imaginary one.", "An imaginary mode, A2 at 27i cm⁻¹, isn't Raman-active, and so isn't among the lines.", "Its harmonic spectrum, by frozen waves, has a mode of 27i cm⁻¹ at Γ, so the crystal may distort at 0 K, and all of this is for the undistorted structure."]}, "run_times": {"this_property": ["r²SCAN DFPT Γ-point phonons, permittivity and Born charges with their ground state (23 atoms, 36 k-points, further k-points of its own for the field's response): 75 s on 16 vCPUs (AMD EPYC).", "r²SCAN DFPT Raman tensors and χ⁽²⁾ with their ground state (23 atoms, 12 k-points, 45-point k-mesh for the density and further k-points of its own for the field's response): 66 s on 16 vCPUs (AMD EPYC).", "Together these used 38 vCPU-minutes."]}}